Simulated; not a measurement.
{"property": "segregation of a dopant, solute or vacancy to a planar fault", "host": "BN", "host_structure": "zinc-blende", "fault": "coherent twin boundary on (1 1 1)", "guest": "Zr on a site of B, at a charge of +1", "series": ["Guests on sites of B at the coherent twin boundary on (1 1 1) in zinc-blende BN"], "definition": "A segregation energy is that of the cell with the guest at a site, less that with it at the reference, 7.6 Å from the fault's middle. A negative one means that the fault binds the guest. The twin is a rotated one, which keeps the crystal's polarity. The cell has a uniform background of opposite charge, and no free carriers. The record is for this charge alone, which needn't be the stable one. The fault is polar: in r²SCAN an electron's potential energy steps by +0.04 eV across it, as the height rises towards the cation face. So a positive guest lies 0.040 eV higher anywhere below the fault, until free carriers screen the step. Its energies are shifted to count from the crystal on the other side, with the repeated cell's own field taken out. Every method takes r²SCAN's step, so they agree more than they otherwise would.", "method": "r²SCAN, with plane waves and PAW, in a fixed periodic cell of 384 sites, in which the faults lie 17 Å apart and the guest 8.8 Å from its images. The learned potential PET-MAD, which knows no charge, relaxed 24 starts, with the guest or its neighbours pushed off each site. r²SCAN relaxed every atom, from each ideal site, shaken and without symmetry. The plane waves faded out smoothly about a cutoff of 510 eV, with Gaussian smearing of 0.01 eV, and energies are taken to zero width. The k-mesh was 3×3×1, shifted off Γ. The DFT code's search for lower electronic states ran on each final structure, and included magnetic ones. HSE06 and PBEsol repeated the main sites as single points on r²SCAN's structures, at 480 and 480 eV. The structures were scaled by 0.999 for PBEsol, which brings the pure host to that functional's own volume. There is no spin–orbit coupling, and no vibration or temperature. Neighbours are listed out to 1.91 Å, or to 1.22 times the nearest one's distance if that is more.", "known_errors": "No segregation energy has been checked against a measurement. Wider or longer cells moved ten guests' energies by 0.003 eV (3%) on average, and at most by 0.019. A search with about three times the starts, and harder shakes, changed one of 32 cases drawn at random by over 0.01 eV: an interstitial H, by 0.08. None of those guests had a lone pair.", "segregation_energy_on_the_site_nearest_the_fault's_middle_eV": {"r2SCAN": -0.126, "HSE06": -0.116, "PBEsol": -0.096}, "agreement": "The methods agree on the sign. They span 0.03, or 27% of their mean size.", "lowest_site_near_the_fault": {"height_ang": 1.31, "segregation_energy_eV": {"r2SCAN": -0.598, "HSE06": -0.599, "PBEsol": -0.557}}, "sites": [{"height_ang": -0.79, "segregation_energy_eV": {"r2SCAN": -0.126, "HSE06": -0.116, "PBEsol": -0.096}, "r2SCAN": {"without_the_guest": {"stacking": "hexagonal", "neighbours_ang": "3 N at 1.564, 1 N at 1.576", "bader_charge_e": 2.26}, "neighbours_ang": "1 N at 1.899, 3 N at 1.919", "move_off_the_site_ang": 0.07, "bader_charge_e": 2.26, "gap_on_a_mesh_that_misses_the_band_edges_eV": 3.23}}, {"height_ang": 1.31, "segregation_energy_eV": {"r2SCAN": -0.598, "HSE06": -0.599, "PBEsol": -0.557}, "r2SCAN": {"without_the_guest": {"stacking": "cubic", "neighbours_ang": "4 N at 1.564", "bader_charge_e": 2.27}, "neighbours_ang": "3 N at 1.920, 1 N at 1.935", "move_off_the_site_ang": 0.04, "bader_charge_e": 2.29, "gap_on_a_mesh_that_misses_the_band_edges_eV": 3.21}}, {"height_ang": -2.88, "segregation_energy_eV": {"r2SCAN": 0.099}, "r2SCAN": {"without_the_guest": {"stacking": "cubic", "neighbours_ang": "4 N at 1.563", "bader_charge_e": 2.26}, "neighbours_ang": "1 N at 1.906, 3 N at 1.911", "move_off_the_site_ang": 0.03, "bader_charge_e": 2.26, "gap_on_a_mesh_that_misses_the_band_edges_eV": 3.34}}, {"height_ang": 3.39, "segregation_energy_eV": {"r2SCAN": -0.012}, "r2SCAN": {"without_the_guest": {"stacking": "cubic", "neighbours_ang": "4 N at 1.563", "bader_charge_e": 2.26}, "neighbours_ang": "1 N at 1.908, 3 N at 1.913", "move_off_the_site_ang": 0.04, "bader_charge_e": 2.26, "gap_on_a_mesh_that_misses_the_band_edges_eV": 3.35}}, {"height_ang": -7.04, "segregation_energy_eV": {"r2SCAN": 0.041}, "r2SCAN": {"without_the_guest": {"stacking": "cubic", "neighbours_ang": "4 N at 1.563", "bader_charge_e": 2.26}, "neighbours_ang": "1 N at 1.906, 3 N at 1.913", "move_off_the_site_ang": 0.04, "bader_charge_e": 2.26, "gap_on_a_mesh_that_misses_the_band_edges_eV": 3.36}}, {"height_ang": 7.56, "role": "the reference", "stands_at_eV": 0.0, "r2SCAN": {"without_the_guest": {"stacking": "cubic", "neighbours_ang": "4 N at 1.563", "bader_charge_e": 2.26}, "neighbours_ang": "1 N at 1.906, 3 N at 1.913", "move_off_the_site_ang": 0.04, "bader_charge_e": 2.26, "gap_on_a_mesh_that_misses_the_band_edges_eV": 3.36}}], "clean_fault_r2SCAN": {"energy_mJ_per_m2": 93.8, "expansion_along_the_normal_ang": 0.019, "volume_for_each_site_ang3": 5.89}, "perfect_crystal_r2SCAN": {"space_group": "F-43m (216)", "unstrained_cell_to_which_the_indices_refer": {"a_ang": 3.61, "b_ang": 3.61, "c_ang": 3.61, "alpha": 90.0, "beta": 90.0, "gamma": 90.0}, "bulk_modulus_at_fixed_shape_and_sites_GPa": 391, "unstrained_gap_eV": 5.0}, "structures_r2SCAN": {"about": "The atoms are those nearest the guest, in Å from it, with z along the fault's normal.", "cell_ang": [[7.657, -4.421, 0.0], [0.0, 8.842, 0.0], [0.0, 0.0, 33.382]], "at_a_height_of_-0.79_ang": ["Zr 0.000 0.000 0.000", "N 0.000 0.000 1.899", "N -1.544 0.891 -0.709", "N 0.000 -1.783 -0.709", "N 1.544 0.891 -0.709", "B 1.347 2.269 -0.078", "B 2.638 0.032 -0.078", "B -1.291 -2.301 -0.078", "B 1.291 -2.301 -0.078", "B -2.638 0.032 -0.078", "B -1.347 2.269 -0.078", "B -1.311 0.757 2.164", "B 0.000 -1.514 2.164", "B 1.311 0.757 2.164", "B 1.336 0.771 -2.229", "B -1.336 0.771 -2.229", "B 0.000 -1.543 -2.229"], "at_the_reference": ["Zr 0.000 0.000 0.000", "N 0.000 0.000 1.906", "N 1.548 0.894 -0.684", "N 0.000 -1.787 -0.684", "N -1.548 0.894 -0.684", "B 1.342 2.272 -0.053", "B 2.639 0.026 -0.053", "B -1.297 -2.298 -0.053", "B 1.297 -2.298 -0.053", "B -2.639 0.026 -0.053", "B -1.342 2.272 -0.053", "B -1.305 -0.754 2.170", "B 1.305 -0.754 2.170", "B 0.000 1.507 2.170", "B 1.338 0.772 -2.203", "B 0.000 -1.545 -2.203", "B -1.338 0.772 -2.203"]}, "run_times": ["r²SCAN relaxation of the perfect crystal, in the DFT code (2 atoms): 6 s on 8 vCPUs (AMD EPYC).", "r²SCAN relaxation of a fault, with single points of it and of the perfect crystal, in the DFT code, 2 runs (32 to 68 atoms): 139 to 460 s each on 16 vCPUs (Intel Xeon).", "a search of a guest's sites and forms on the learned potential PET-MAD (384 atoms): 607 s on 16 vCPUs (AMD EPYC).", "r²SCAN runs of the wide cell without a guest, in the DFT code, 2 runs (384 atoms): 57 to 224 s each on 16 vCPUs (AMD EPYC, Intel Xeon).", "r²SCAN relaxation and single point of a guest at one site, in the DFT code, 6 runs (384 atoms): 527 to 1,006 s each on 16 vCPUs (AMD EPYC, Intel Xeon).", "HSE06 single points on r²SCAN's structures, in the DFT code (384 atoms): 7,012 s on 32 vCPUs (Intel Xeon).", "PBEsol search for the perfect crystal's volume, in the DFT code (2 atoms): 4 s on 8 vCPUs (AMD EPYC).", "PBEsol single points on r²SCAN's structures, in the DFT code, 3 runs (384 atoms): 241 to 433 s each on 16 vCPUs (AMD EPYC, Intel Xeon)."]}